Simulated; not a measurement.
{"formula": "Zr3Ir2Au3", "space_group": "P-62m", "property": "Bader charges", "method": {"name": "r²SCAN, with Bader's analysis of the density", "program": "our DFT code", "known_error": "In our tests on over 100 crystals, our DFT code's and VASP's mean charges of an element differed by 0.01 e in the median, and by about 0.3 e at most, in perchlorates, where our DFT code's match a calculation with all the electrons."}, "notes": ["A Bader charge is not an oxidation state: in a salt it's usually smaller, and in an alloy it also counts how the atoms share the space.", "Our own script averages the atoms' charges, and gives any maximum of the density on a bond between two like atoms of a non-metal or metalloid to those atoms.", "Electrons between the atoms, as in an electride, count as an atom's unless the density has a maximum there.", "The values leave out spin–orbit coupling."], "structure": {"cell": {"a": 7.305, "c": 3.225}, "sites": [["Zr", "3f", 0.4088, 0, 0], ["Ir", "2d", "1/3", "2/3", 0.5], ["Au", "3g", 0.7721, 0, 0.5]], "relaxed_in": "r²SCAN", "starting_structure": "a guess, made by putting other elements into a known structure and scaling its cell"}, "values": {"mean_charges_e": {"Zr": 1.79, "Ir": -1.53, "Au": -0.77}, "mean_basin_volumes_Å3": {"Zr": 12.9, "Ir": 21.7, "Au": 22.4}}, "ground_state": {"method": "r²SCAN", "program": "our DFT code", "energy_above_hull_meV_per_atom": 6, "magnetic_order": "none"}, "run_times": {"this_property": ["Our DFT code, r²SCAN single point with Bader charges (8 atoms, 735 k-points): 28 s on 4 vCPUs (AMD EPYC)."]}}